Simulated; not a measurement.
{"formula": "La2Ni3GaSi4", "space_group": "P-4m2", "property": "orbital make-up of the electronic states", "method": {"name": "r²SCAN, with Löwdin's projections of the states", "program": "our DFT code", "known_error": "In our tests on 61 crystals, our DFT code and VASP agreed within 0.05 eV on a centre and 1 point on a share nine times in ten, but another choice of orbitals often changes a share by 10 to 60% of itself, and typically moves a centre by 0.1 eV, or by 0.3 for an early metal's d and 0.7 for a metal's p."}, "notes": ["Our DFT code projects the states on free atoms' orbitals, made orthogonal by Löwdin's method, and our own script averages over energy, so counts and shares are approximate.", "A shell's centre is the mean energy of the middle 80% of its filled states, over all its element's atoms, and its marks are the means around their 10% and 90% points. Its count includes its share of the bonds, so a formally empty shell has one too.", "Energies are from the Fermi level, and states are counted down to −12 eV, or −17 for La 5d, Ga 4s, Ga 4p and Si 3p. A shell may have gaps between its marks, so its centre is a mean and needn't be a level. Weight in a distant band can pull a mark far out, and the centre too.", "Densities of states are of both spins, and are converged to about 5%, except beside narrow peaks and in dips. Those at the Fermi level are averaged over about 0.1 eV, so beside a steep edge they take in its tail.", "The rest of the states lies in shells that aren't named, such as most elements' outer s, or in no orbital, as between the atoms. Most metals' empty p shells aren't projected on, so their neighbours' counts and shares take in part of that weight.", "The d shell of La is wide enough to take in part of the neighbours' states, so its weight in the filled states and at the Fermi level can be too high.", "The f shell of La is empty in the free atom, so its count is mixed in from other states, and its weight in the filled states and at the Fermi level depends much on the projection."], "structure": {"cell": {"a": 4.098, "c": 9.878}, "sites": [["La", "2g", 0, 0.5, 0.2579], ["Ni", "1a", 0, 0, 0], ["Ni", "2g", 0, 0.5, 0.6163], ["Ga", "1b", 0.5, 0.5, 0], ["Si", "1c", 0.5, 0.5, 0.5], ["Si", "1d", 0, 0, 0.5], ["Si", "2g", 0, 0.5, 0.8581]], "relaxed_in": "r²SCAN", "starting_structure": "a guess, made by putting other elements into a known structure and scaling its cell"}, "values": {"filled_shells": {"La 5d": {"electrons_per_atom": 2.4, "centre_eV": -2.97, "lower_mark_eV": -8.3, "upper_mark_eV": -0.5}, "La 4f": {"electrons_per_atom": 0.2, "centre_eV": -1.98, "lower_mark_eV": -5.5, "upper_mark_eV": -0.3}, "Ni 3d": {"electrons_per_atom": 8.9, "centre_eV": -2.19, "lower_mark_eV": -3.6, "upper_mark_eV": -1.0}, "Ga 4s": {"electrons_per_atom": 1.0, "centre_eV": -7.85, "lower_mark_eV": -10.6, "upper_mark_eV": -3.6}, "Ga 4p": {"electrons_per_atom": 2.3, "centre_eV": -4.58, "lower_mark_eV": -10.1, "upper_mark_eV": -1.2}, "Si 3p": {"electrons_per_atom": 2.9, "centre_eV": -3.44, "lower_mark_eV": -8.1, "upper_mark_eV": -0.9}}, "states_at_the_fermi_level_per_eV_per_atom": 0.38, "mean_states_per_eV_per_atom_in_ranges_from_the_fermi_level": {"−1.5 to 0 eV": 0.75, "−0.3 to 0 eV": 0.38, "0 to 0.3 eV": 0.35, "0 to 1.5 eV": 0.3}, "shares_at_the_fermi_level_percent": {"Ni 3d": 31, "Si 3p": 26, "La 5d": 25, "La 4f": 4, "Ga 4p": 3, "Ga 4s": 1, "the rest": 11}, "states_at_the_fermi_level_per_eV_per_atom_of_its_element": {"La 5d": 0.47, "La 4f": 0.079, "Ni 3d": 0.39, "Ga 4s": 0.039, "Ga 4p": 0.12, "Si 3p": 0.25}}, "ground_state": {"method": "r²SCAN", "program": "our DFT code", "energy_above_hull_meV_per_atom": 9, "magnetic_order": "none"}, "notes_on_the_results": {"notes": ["Within 1.5 eV of the Fermi level the density of states, per eV and atom and averaged over about 0.1 eV, is highest (1.27) at −1.45 eV. Within 1.5 eV of the Fermi level it is lowest (0.24) at +1.00 eV."]}, "run_times": {"this_property": ["Our DFT code, r²SCAN single point with density of states (10 atoms, 324 k-points, 1,792-point k-mesh for the density of states): 25 s on 16 vCPUs (AMD EPYC)."]}}